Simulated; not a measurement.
{"series": "O replaced by 2 X (2.9 per nm², or 2 for each (1×1) cell of the unreconstructed face), on a rearranged form of bare β-Ga₂O₃(010)", "what_changes": "the halogen X", "about": "These values are gathered from the members' own records, and the series may have further members that aren't given here. A pair of members is compared in the methods that have both. The methods disagree on it if two put it in opposite orders, each by more than any stated margin, and it's otherwise too close to tell if one is within that margin. Signs are counted likewise. A percentage is null where the mean size is within the margin. Agreement between methods doesn't show that they're right.", "quantities": [{"quantity": "the mean energy of O(surface) + 2 HX(g) → 2 X(surface) + H₂O(g), in eV", "methods_and_checks": ["r²SCAN+rVV10, on the lowest structures that a search on learned potentials and DFT's relaxations found. A mean or a change counts from the starting surface. RPBE, rev-vdW-DF2 and HSE06 are single points on the r²SCAN+rVV10 structures and lattice, and of those only rev-vdW-DF2 has dispersion. The cell keeps the untreated lattice, so a modified layer can be strained. Energies have no zero-point, thermal or spin–orbit terms, and none is a barrier. These values haven't been checked against measurements. The starting surface is a rearranged form, which a search with nothing added found below the surface as it was first made."], "members": [{"member": "F", "note": "Back bonds broken in the cell, besides those of the atoms that were exchanged: 18. Added atoms that lie beneath a neighbour: 0. Atoms other than H, N, O, S and halogens that lie over 1.2 Å from the starting places that they best match: 10 Ga (up to 5.0 Å). With so many moved, another matching of the atoms could give far fewer broken and new bonds. New bonds among the surface's own atoms: 22 Ga–O. These changes count from the rearranged start. Of the back bonds of the surface as it was first made it breaks fewer (12), so some may only undo that rearrangement.", "r²SCAN+rVV10": -2.51, "RPBE": -1.1, "rev-vdW-DF2": -1.87, "HSE06": -1.95}, {"member": "Cl", "note": "Back bonds broken in the cell, besides those of the atoms that were exchanged: 3. Added atoms that lie beneath a neighbour: 0. Atoms other than H, N, O, S and halogens that lie over 1.2 Å from the starting places that they best match: 2 Ga (up to 2.8 Å). New bonds among the surface's own atoms: 1 Ga–O. A structure with no broken back bond, and no added atom beneath a neighbour, is within 0.01 eV for each added atom, which is too near to rank.", "r²SCAN+rVV10": -2.42, "RPBE": -1.51, "rev-vdW-DF2": -2.1, "HSE06": -2.12}, {"member": "Br", "note": "Back bonds broken in the cell, besides those of the atoms that were exchanged: 2. Added atoms that lie beneath a neighbour: 0. Atoms other than H, N, O, S and halogens that lie over 1.2 Å from the starting places that they best match: 2 Ga (up to 3.1 Å). New bonds among the surface's own atoms: 2 Ga–O.", "r²SCAN+rVV10": -2.68, "RPBE": -1.84, "rev-vdW-DF2": -2.41, "HSE06": -2.35}], "agreement": {"margin": 0.03, "all methods": {"on_each_member's_sign": {"agree": 3, "disagree": 0}, "on_each_pair's_order": {"agree": 2, "disagree": 1}}, "RPBE against r²SCAN+rVV10": {"on_each_member's_sign": {"agree": 3, "disagree": 0}, "on_each_pair's_order": {"agree": 2, "disagree": 1}, "mean_difference": 1.05, "mean_absolute_difference_as_percent_of_the_mean_size": 41.5, "mean_absolute_difference_in_changes_between_members_as_percent_of_their_mean_size": 219.2}, "rev-vdW-DF2 against r²SCAN+rVV10": {"on_each_member's_sign": {"agree": 3, "disagree": 0}, "on_each_pair's_order": {"agree": 2, "disagree": 1}, "mean_difference": 0.41, "mean_absolute_difference_as_percent_of_the_mean_size": 16.2, "mean_absolute_difference_in_changes_between_members_as_percent_of_their_mean_size": 142.3}, "HSE06 against r²SCAN+rVV10": {"on_each_member's_sign": {"agree": 3, "disagree": 0}, "on_each_pair's_order": {"agree": 2, "disagree": 1}, "mean_difference": 0.397, "mean_absolute_difference_as_percent_of_the_mean_size": 15.6, "mean_absolute_difference_in_changes_between_members_as_percent_of_their_mean_size": 100.0}}}, {"quantity": "the rise of the vacuum level over the slab's inside, in eV", "methods_and_checks": ["r²SCAN+rVV10, on the lowest structures that a search on learned potentials and DFT's relaxations found. A mean or a change counts from the starting surface. RPBE, rev-vdW-DF2 and HSE06 are single points on the r²SCAN+rVV10 structures and lattice, and of those only rev-vdW-DF2 has dispersion. The cell keeps the untreated lattice, so a modified layer can be strained. Energies have no zero-point, thermal or spin–orbit terms, and none is a barrier. These values haven't been checked against measurements. The starting surface is a rearranged form, which a search with nothing added found below the surface as it was first made. A rebuilt layer's shift of levels depends on the structure that its search ended in, which all the methods share. In 76 such layers a second search moved it by a mean 22% (0.24 eV) in r²SCAN+rVV10, and by up to 2 eV, with a change of sign. It moved 78 plain overlayers' shifts by a mean 4%, and seven of those by 0.05 to 0.5 eV."], "members": [{"member": "F", "r²SCAN+rVV10": -0.91, "RPBE": -0.86, "rev-vdW-DF2": -0.83, "HSE06": -0.95}, {"member": "Cl", "r²SCAN+rVV10": -0.29, "RPBE": -0.24, "rev-vdW-DF2": -0.32, "HSE06": -0.29}, {"member": "Br", "r²SCAN+rVV10": -0.26, "RPBE": -0.22, "rev-vdW-DF2": -0.32, "HSE06": -0.25}], "agreement": {"margin": 0.03, "all methods": {"on_each_member's_sign": {"agree": 3, "disagree": 0}, "on_each_pair's_order": {"agree": 2, "disagree": 0, "too_close_to_tell": 1}}, "RPBE against r²SCAN+rVV10": {"on_each_member's_sign": {"agree": 3, "disagree": 0}, "on_each_pair's_order": {"agree": 2, "disagree": 0, "too_close_to_tell": 1}, "mean_difference": 0.0467, "mean_absolute_difference_as_percent_of_the_mean_size": 9.6, "mean_absolute_difference_in_changes_between_members_as_percent_of_their_mean_size": 1.5}, "rev-vdW-DF2 against r²SCAN+rVV10": {"on_each_member's_sign": {"agree": 3, "disagree": 0}, "on_each_pair's_order": {"agree": 2, "disagree": 0, "too_close_to_tell": 1}, "mean_difference": -0.00333, "mean_absolute_difference_as_percent_of_the_mean_size": 11.6, "mean_absolute_difference_in_changes_between_members_as_percent_of_their_mean_size": 21.5}, "HSE06 against r²SCAN+rVV10": {"on_each_member's_sign": {"agree": 3, "disagree": 0}, "on_each_pair's_order": {"agree": 2, "disagree": 0, "too_close_to_tell": 1}, "mean_difference": -0.01, "mean_absolute_difference_as_percent_of_the_mean_size": 3.4, "mean_absolute_difference_in_changes_between_members_as_percent_of_their_mean_size": 7.7}}}, {"quantity": "the energy to take off GaX₃(g), in eV", "methods_and_checks": ["r²SCAN+rVV10. Each value is one local removal from the lowest structure that a search found, with ligands from within 5 Å. What stays behind was only relaxed, so a value is an upper bound, and can jump by several eV between members with the atom that was within reach and how well its hole heals. All the methods share those structures, so their agreement doesn't make such a jump a trend in etching. None has been checked against a measurement. RPBE, rev-vdW-DF2 and HSE06 are single points on the r²SCAN+rVV10 structures and lattice, and of those only rev-vdW-DF2 has dispersion. The cell keeps the untreated lattice, so a modified layer can be strained. Energies have no zero-point, thermal or spin–orbit terms, and none is a barrier."], "members": [{"member": "F", "note": "Bonds cut: 4 Ga–O and 4 Ga–F. It had 2 of its 3 ligands, and took 1 from other atoms.", "r²SCAN+rVV10": 6.82, "RPBE": 3.94, "rev-vdW-DF2": 5.6, "HSE06": 5.7}, {"member": "Cl", "note": "Bonds cut: 3 Ga–O and 4 Ga–Cl. It had 1 of its 3 ligands, and took 2 from other atoms.", "r²SCAN+rVV10": 3.81, "RPBE": 1.42, "rev-vdW-DF2": 3.07, "HSE06": 2.81}, {"member": "Br", "note": "Bonds cut: 2 Ga–O and 2 Ga–Br. It had 2 of its 3 ligands, and took 1 from other atoms.", "r²SCAN+rVV10": 3.86, "RPBE": 1.6, "rev-vdW-DF2": 3.28, "HSE06": 2.69}], "agreement": {"margin": 0.03, "all methods": {"on_each_member's_sign": {"agree": 3, "disagree": 0}, "on_each_pair's_order": {"agree": 2, "disagree": 1}}, "RPBE against r²SCAN+rVV10": {"on_each_member's_sign": {"agree": 3, "disagree": 0}, "on_each_pair's_order": {"agree": 3, "disagree": 0}, "mean_difference": -2.51, "mean_absolute_difference_as_percent_of_the_mean_size": 52.0, "mean_absolute_difference_in_changes_between_members_as_percent_of_their_mean_size": 20.6}, "rev-vdW-DF2 against r²SCAN+rVV10": {"on_each_member's_sign": {"agree": 3, "disagree": 0}, "on_each_pair's_order": {"agree": 3, "disagree": 0}, "mean_difference": -0.847, "mean_absolute_difference_as_percent_of_the_mean_size": 17.5, "mean_absolute_difference_in_changes_between_members_as_percent_of_their_mean_size": 21.3}, "HSE06 against r²SCAN+rVV10": {"on_each_member's_sign": {"agree": 3, "disagree": 0}, "on_each_pair's_order": {"agree": 2, "disagree": 1}, "mean_difference": -1.1, "mean_absolute_difference_as_percent_of_the_mean_size": 22.7, "mean_absolute_difference_in_changes_between_members_as_percent_of_their_mean_size": 5.6}}}]}